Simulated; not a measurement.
{"property": "how strain changes a point defect's energies", "host": "quartz-type GeO2", "formula": "GeO2", "defect": "P on a site of Ge paired with Y on a site of Ge", "symbol": "P_Ge–Y_Ge", "method": "Plane-wave PAW DFT, in a supercell of 126 sites with one k-point away from Γ, Gaussian smearing of 0.01 eV and no symmetry, at 0 K and without vibrations, dispersion or spin–orbit coupling. Each charge starts from its own lowest site, structure and spin, which a search of many sites, rebonded shapes and random moves had found in r²SCAN and HSE06, without strain and with an older build. HSE06 relaxed the atoms to 0.005 eV/Å without strain, and to 0.01 at each strain of the series. DD-r²SCAN and r²SCAN each moved the atoms again, without strain. Each method has its own lattice and elastic constants, and its cutoff's middle is 510 eV in HSE06, 570 eV in DD-r²SCAN and 570 eV in r²SCAN. DD-r²SCAN is a dielectric-dependent global hybrid on r²SCAN, whose 33.9% of exact exchange is the inverse of r²SCAN's optical permittivity. Each relaxed cell was searched for lower electronic states. A strained one starts from the unstrained structure and magnetic order, so another form may come lower under strain. Dipoles come from the stress less the perfect supercell's, averaged over the defect's own symmetry.", "known_error": "Against measurements, and as a share of their mean size, HSE06 missed the volumes of 12 dopants in Si, Ge, GaAs and diamond by 20% on average, the pressure shifts of 16 levels in Si, Ge, GaAs and InP by 19%, and the traceless dipoles of 6 defects in Si and diamond by 26%, with every clear sign right. Most of those levels' shifts are largely the band's own. No other host was checked, and so no oxide or nitride.", "definitions": "Strain and stress are positive in tension. The conventional cell's a lies along x and its b in the plane of x and y, and tensors are listed as xx, yy, zz, yz, xz and xy. The elastic dipole is minus the formation energy's slope in the strain, with the atoms' chemical potentials fixed. The relaxation volume is that energy's slope in the pressure, where 1 Å³ is 6.24 meV/GPa. It's the crystal's change of volume at a fixed number of sites. An atom's listed neighbours are only its nearest, and may leave out bonds that are over about a tenth longer. Under biaxial strain the crystal is a film on the named plane with a free face, and under uniaxial stress a bar along the named direction with free sides, both by linear elasticity. Slopes are for the printed orientation under each equivalent plane or direction. The series takes at each sign the one that lowers the energy most, as if the defect could turn. The values hold only for the printed form and its copies under the host's symmetry. Any form on an unlike site or along an unlike bond wasn't strained, though it can lie close in energy and have slopes of the other sign.", "notes": ["By the search it can also take the charge +1 and +2, at which it wasn't strained."], "host_crystal": {"space_group": "P3_121", "a_b_c_Å": {"HSE06": [5.066, 5.066, 5.698], "DD-r²SCAN": [4.996, 4.996, 5.633], "r²SCAN": [4.987, 4.987, 5.675]}, "volume_per_atom_Å3": {"HSE06": 14.07, "DD-r²SCAN": 13.53, "r²SCAN": 13.58}, "bulk_modulus_GPa": {"HSE06": 37, "DD-r²SCAN": 39, "r²SCAN": 40}, "elastic_constants_in_HSE06_GPa": {"C11": 62, "C12": 19, "C13": 22, "C14": -3, "C24": 3, "C33": 99, "C44": 37, "C56": -3, "C66": 22}, "band_gap_eV": {"HSE06": 5.51, "DD-r²SCAN": 7.84, "r²SCAN": 4.22}, "gap_under_pressure_meV_per_GPa": {"HSE06": 56.0, "DD-r²SCAN": 51.3, "r²SCAN": 41.7}}, "states": [{"charge": 0, "net_spin_μB": 0, "structure_in_HSE06": {"point_group_within_0.1_Å": "1", "in_words": "One P has 4 O at 1.49 to 1.56 Å, and lies 0.22 Å from a site of Ge, which in the perfect crystal has 4 neighbours at a mean 1.74 Å. One Y has 4 O at 2.07 to 2.19 Å, and lies 0.21 Å from a site of Ge, which in the perfect crystal has 4 neighbours at a mean 1.74 Å. The host's other largest moves are O by 0.47 Å, O by 0.47 Å, O by 0.43 Å and O by 0.35 Å.", "nearest_atoms_Å": ["Y 1.37 -0.28 -0.99", "P -1.37 0.23 0.99", "O 0.04 0.46 0.57", "O -2.01 1.55 1.48", "O -2.19 -0.30 -0.21", "O -1.45 -0.81 2.15", "O 3.32 -0.49 -0.32", "O 0.60 -2.06 -1.73", "O 1.17 1.12 -2.52"]}, "Bader_charges_and_volumes_in_HSE06": "P +3.91 e and 2.7 Å³; Y +2.29 e and 14.7 Å³; the perfect host's Ge +2.60 e and 7.5 Å³; the perfect host's O -1.30 e and 17.3 Å³", "elastic_dipole_eV": {"HSE06": [6.6, 2.0, 3.8, 0.7, -0.4, 4.9], "DD-r²SCAN": [6.4, 1.7, 3.5, 0.8, -0.2, 5.0], "r²SCAN": [6.0, 1.6, 3.3, 0.9, 0.0, 4.4]}, "relaxation_volume_Å3": {"HSE06": 18.3, "DD-r²SCAN": 16.5, "r²SCAN": 14.9}, "slopes_of_the_formation_energy": {"meV_per_%_of_biaxial_strain": {"(0 0 1)": {"HSE06": -70, "DD-r²SCAN": -67, "r²SCAN": -61}}, "meV_per_%_of_strain_under_uniaxial_stress": {"[1 0 0]": {"HSE06": -56, "DD-r²SCAN": -55, "r²SCAN": -50}, "[1 1 0]": {"HSE06": -64, "DD-r²SCAN": -63, "r²SCAN": -56}, "[0 1 0]": {"HSE06": 41, "DD-r²SCAN": 46, "r²SCAN": 44}}}}], "agreement_of_the_methods": "Each of the defect's volumes and slopes has 3 methods. Of the 5 that aren't close to zero, they agree on every sign, and their range is a median 12% of the largest size.", "series_in_HSE06": {"hydrostatic_pressure": {"volume_change_%": [-1.5, 0.0, 1.5], "pressure_GPa": [0.57, 0.0, -0.55], "band_gap_eV": [5.543, 5.513, 5.48], "charge_0": {"change_in_formation_energy_meV": [63, 0, -66], "mean_distance_from_P_to_its_4_nearest_O_Å": [1.533, 1.533, 1.533], "mean_distance_from_Y_to_its_4_nearest_O_Å": [2.101, 2.102, 2.103]}}, "biaxial_strain_on_(0 0 1)": {"strain_%": [-2.0, -1.0, 0.0, 1.0, 2.0], "stress_GPa": [-1.51, -0.73, 0.0, 0.7, 1.36], "volume_change_per_unit_strain": 1.55, "band_gap_eV": [5.557, 5.546, 5.513, 5.474, 5.432], "charge_0": {"change_in_formation_energy_meV": [128, 67, 0, -73, -152], "mean_distance_from_P_to_its_4_nearest_O_Å": [1.533, 1.533, 1.533, 1.533, 1.533], "mean_distance_from_Y_to_its_4_nearest_O_Å": [2.101, 2.102, 2.102, 2.103, 2.104]}}, "uniaxial_stress_along_[1 0 0]_unless_another_is_named": {"strain_%": [-1.0, 0.0, 1.0], "stress_GPa": [-0.52, 0.0, 0.54], "volume_change_per_unit_strain": 0.58, "band_gap_eV": [5.525, 5.513, 5.498], "charge_0": {"direction": ["[0 1 0]", null, "[1 1 0]"], "change_in_formation_energy_meV": [-40, 0, -67], "mean_distance_from_P_to_its_4_nearest_O_Å": [1.533, 1.533, 1.533], "mean_distance_from_Y_to_its_4_nearest_O_Å": [2.103, 2.102, 2.103]}}}, "run_times": ["HSE06 relaxation and search for lower states of the perfect supercell, in the DFT code (126 atoms): 28 s on one H200.", "HSE06 relaxation and search for lower states, in the DFT code (126 atoms): 27 s on one H100.", "HSE06 relaxations and searches for lower states under strain of the perfect supercell, in the DFT code, 4 runs (126 atoms): 42 to 70 s each on one H200.", "HSE06 relaxations and searches for lower states under strain, in the DFT code (126 atoms): 162 s on one H100.", "DD-r²SCAN relaxation and search for lower states of the perfect supercell, in the DFT code (126 atoms): 34 s on one H200.", "DD-r²SCAN relaxation and search for lower states, in the DFT code (126 atoms): 39 s on one H100.", "r²SCAN relaxation and search for lower states of the perfect supercell, in the DFT code (126 atoms): 163 s on 8 vCPUs (AMD EPYC).", "r²SCAN relaxation and search for lower states, in the DFT code (126 atoms): 173 s on 8 vCPUs (AMD EPYC 9755)."]}